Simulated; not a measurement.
{"series": "Solutes and the host's own atoms diffusing along the Σ5 (001) twist boundary of W (bcc)", "what_changes": "the moving element", "about": "These values are gathered from the members' own records, and the series may have further members that aren't given here. A pair of members is compared in the methods that have both. The methods disagree on it if two put it in opposite orders, each by more than any stated margin, and it's otherwise too close to tell if one is within that margin. Signs are counted likewise. A percentage is null where the mean size is within the margin. Agreement between methods doesn't show that they're right.", "quantities": [{"quantity": "activation energy in the easiest direction, in eV", "methods_and_checks": ["r²SCAN forms and saddles in the DFT code, from a learned potential's search, with the other methods as single points on those structures, scaled to their own lattices. They're at 0 K, with one defect in a small periodic cell. Each activation energy counts from the lowest state in its own cell, so a boundary that binds the mover can have a higher one than the crystal and still carry more. H, B, C, N and O were made to travel only as interstitials. This sort missed its lab check, of activation energies in metals. Differences between guests in one metal were off by 0.41 eV, or 148% of their measured size. Differences between metals' self-diffusion were off by 0.50 eV, or 54% of their measured size. Most guests' measurements are of the triple product, which includes segregation, and were compared with the route's top over the guest in the perfect crystal. The median of three of our higher-energy boundaries stood for a polycrystal. Each was taken in its easiest direction, though a real polycrystal needs the harder ones too."], "members": [{"member": "H", "r²SCAN": 0.4, "PBEsol": 0.5, "RPBE": 0.39}, {"member": "B", "r²SCAN": 2.27, "PBEsol": 2.1, "RPBE": 1.99}, {"member": "C", "r²SCAN": 2.07, "PBEsol": 1.96, "RPBE": 1.8}, {"member": "N", "r²SCAN": 1.7, "PBEsol": 1.55, "RPBE": 1.37}, {"member": "O", "r²SCAN": 1.02, "PBEsol": 1.01, "RPBE": 0.86}, {"member": "F", "r²SCAN": 0.82, "PBEsol": 0.81, "RPBE": 0.78}, {"member": "Si", "r²SCAN": 2.57, "PBEsol": 2.55, "RPBE": 2.34}, {"member": "Ti", "r²SCAN": 4.11, "PBEsol": 4.02, "RPBE": 3.79}, {"member": "W's own atoms", "r²SCAN": 2.39, "PBEsol": 2.36, "RPBE": 2.27}], "agreement": {"margin": 0.05, "all methods": {"on_each_member's_sign": {"agree": 9, "disagree": 0}, "on_each_pair's_order": {"agree": 36, "disagree": 0}}, "PBEsol against r²SCAN": {"on_each_member's_sign": {"agree": 9, "disagree": 0}, "on_each_pair's_order": {"agree": 36, "disagree": 0}, "mean_difference": -0.0544, "mean_absolute_difference_as_percent_of_the_mean_size": 4.0, "mean_absolute_difference_in_changes_between_members_as_percent_of_their_mean_size": 7.6}, "RPBE against r²SCAN": {"on_each_member's_sign": {"agree": 9, "disagree": 0}, "on_each_pair's_order": {"agree": 36, "disagree": 0}, "mean_difference": -0.196, "mean_absolute_difference_as_percent_of_the_mean_size": 10.1, "mean_absolute_difference_in_changes_between_members_as_percent_of_their_mean_size": 10.9}}}, {"quantity": "segregation energy of the lowest state, in eV (negative where it's bound)", "methods_and_checks": ["r²SCAN forms and saddles in the DFT code, from a learned potential's search, with the other methods as single points on those structures, scaled to their own lattices. They're at 0 K, with one defect in a small periodic cell. Each activation energy counts from the lowest state in its own cell, so a boundary that binds the mover can have a higher one than the crystal and still carry more. H, B, C, N and O were made to travel only as interstitials. This sort missed its lab check, of activation energies in metals. Differences between guests in one metal were off by 0.41 eV, or 148% of their measured size. Differences between metals' self-diffusion were off by 0.50 eV, or 54% of their measured size. Most guests' measurements are of the triple product, which includes segregation, and were compared with the route's top over the guest in the perfect crystal. The median of three of our higher-energy boundaries stood for a polycrystal. Each was taken in its easiest direction, though a real polycrystal needs the harder ones too."], "members": [{"member": "H", "r²SCAN": -1.09, "PBEsol": -1.16, "RPBE": -1.04}, {"member": "B", "r²SCAN": -4.51, "PBEsol": -4.32, "RPBE": -4.06}, {"member": "C", "r²SCAN": -3.87, "PBEsol": -3.7, "RPBE": -3.42}, {"member": "N", "r²SCAN": -3.52, "PBEsol": -3.35, "RPBE": -3.1}, {"member": "O", "r²SCAN": -3.32, "PBEsol": -3.1, "RPBE": -2.9}, {"member": "F", "r²SCAN": -3.2, "PBEsol": -2.93, "RPBE": -2.77}, {"member": "Si", "r²SCAN": -1.63, "PBEsol": -1.41, "RPBE": -1.46}, {"member": "Ti", "r²SCAN": -0.04, "PBEsol": 0.07, "RPBE": 0.0}], "agreement": {"margin": 0.05, "all methods": {"on_each_member's_sign": {"agree": 7, "disagree": 0, "too_close_to_tell": 1}, "on_each_pair's_order": {"agree": 28, "disagree": 0}}, "PBEsol against r²SCAN": {"on_each_member's_sign": {"agree": 7, "disagree": 0, "too_close_to_tell": 1}, "on_each_pair's_order": {"agree": 28, "disagree": 0}, "mean_difference": 0.16, "mean_absolute_difference_as_percent_of_the_mean_size": 6.7, "mean_absolute_difference_in_changes_between_members_as_percent_of_their_mean_size": 6.1}, "RPBE against r²SCAN": {"on_each_member's_sign": {"agree": 7, "disagree": 0, "too_close_to_tell": 1}, "on_each_pair's_order": {"agree": 28, "disagree": 0}, "mean_difference": 0.304, "mean_absolute_difference_as_percent_of_the_mean_size": 11.5, "mean_absolute_difference_in_changes_between_members_as_percent_of_their_mean_size": 11.1}}}, {"quantity": "activation energy in the easiest direction less the perfect crystal's, in eV", "methods_and_checks": ["r²SCAN forms and saddles in the DFT code, from a learned potential's search, with the other methods as single points on those structures, scaled to their own lattices. They're at 0 K, with one defect in a small periodic cell. Each activation energy counts from the lowest state in its own cell, so a boundary that binds the mover can have a higher one than the crystal and still carry more. H, B, C, N and O were made to travel only as interstitials. This sort missed its lab check, of activation energies in metals. Differences between guests in one metal were off by 0.41 eV, or 148% of their measured size. Differences between metals' self-diffusion were off by 0.50 eV, or 54% of their measured size. Most guests' measurements are of the triple product, which includes segregation, and were compared with the route's top over the guest in the perfect crystal. The median of three of our higher-energy boundaries stood for a polycrystal. Each was taken in its easiest direction, though a real polycrystal needs the harder ones too."], "members": [{"member": "H", "r²SCAN": 0.18, "PBEsol": 0.29, "RPBE": 0.19}, {"member": "B", "r²SCAN": 0.57, "PBEsol": 0.5, "RPBE": 0.43}, {"member": "C", "r²SCAN": 0.47, "PBEsol": 0.4, "RPBE": 0.32}, {"member": "N", "r²SCAN": 0.88, "PBEsol": 0.78, "RPBE": 0.69}, {"member": "O", "r²SCAN": 0.85, "PBEsol": 0.81, "RPBE": 0.65}, {"member": "F", "r²SCAN": -0.14, "PBEsol": -0.23, "RPBE": -0.36}, {"member": "Si", "r²SCAN": -2.69, "PBEsol": -2.43, "RPBE": -2.34}, {"member": "Ti", "r²SCAN": -1.47, "PBEsol": -1.26, "RPBE": -1.19}, {"member": "W's own atoms", "r²SCAN": -3.1, "PBEsol": -2.79, "RPBE": -2.6}], "agreement": {"margin": 0.05, "all methods": {"on_each_member's_sign": {"agree": 9, "disagree": 0}, "on_each_pair's_order": {"agree": 35, "disagree": 0, "too_close_to_tell": 1}}, "PBEsol against r²SCAN": {"on_each_member's_sign": {"agree": 9, "disagree": 0}, "on_each_pair's_order": {"agree": 35, "disagree": 0, "too_close_to_tell": 1}, "mean_difference": 0.0578, "mean_absolute_difference_as_percent_of_the_mean_size": 12.2, "mean_absolute_difference_in_changes_between_members_as_percent_of_their_mean_size": 11.0}, "RPBE against r²SCAN": {"on_each_member's_sign": {"agree": 9, "disagree": 0}, "on_each_pair's_order": {"agree": 35, "disagree": 0, "too_close_to_tell": 1}, "mean_difference": 0.0267, "mean_absolute_difference_as_percent_of_the_mean_size": 19.7, "mean_absolute_difference_in_changes_between_members_as_percent_of_their_mean_size": 18.0}}}, {"quantity": "activation energy of that mover's dilute flux in the easiest direction less the perfect crystal's, in eV (with the segregation energy counted)", "methods_and_checks": ["r²SCAN forms and saddles in the DFT code, from a learned potential's search, with the other methods as single points on those structures, scaled to their own lattices. They're at 0 K, with one defect in a small periodic cell. Each activation energy counts from the lowest state in its own cell, so a boundary that binds the mover can have a higher one than the crystal and still carry more. H, B, C, N and O were made to travel only as interstitials. This sort missed its lab check, of activation energies in metals. Differences between guests in one metal were off by 0.41 eV, or 148% of their measured size. Differences between metals' self-diffusion were off by 0.50 eV, or 54% of their measured size. Most guests' measurements are of the triple product, which includes segregation, and were compared with the route's top over the guest in the perfect crystal. The median of three of our higher-energy boundaries stood for a polycrystal. Each was taken in its easiest direction, though a real polycrystal needs the harder ones too."], "members": [{"member": "H", "r²SCAN": -0.91, "PBEsol": -0.87, "RPBE": -0.85}, {"member": "B", "r²SCAN": -3.94, "PBEsol": -3.82, "RPBE": -3.63}, {"member": "C", "r²SCAN": -3.4, "PBEsol": -3.3, "RPBE": -3.11}, {"member": "N", "r²SCAN": -2.64, "PBEsol": -2.57, "RPBE": -2.41}, {"member": "O", "r²SCAN": -2.47, "PBEsol": -2.3, "RPBE": -2.24}, {"member": "F", "r²SCAN": -3.34, "PBEsol": -3.15, "RPBE": -3.13}, {"member": "Si", "r²SCAN": -4.31, "PBEsol": -3.84, "RPBE": -3.8}, {"member": "Ti", "r²SCAN": -1.5, "PBEsol": -1.2, "RPBE": -1.19}], "agreement": {"margin": 0.05, "all methods": {"on_each_member's_sign": {"agree": 8, "disagree": 0}, "on_each_pair's_order": {"agree": 26, "disagree": 0, "too_close_to_tell": 2}}, "PBEsol against r²SCAN": {"on_each_member's_sign": {"agree": 8, "disagree": 0}, "on_each_pair's_order": {"agree": 27, "disagree": 0, "too_close_to_tell": 1}, "mean_difference": 0.183, "mean_absolute_difference_as_percent_of_the_mean_size": 6.5, "mean_absolute_difference_in_changes_between_members_as_percent_of_their_mean_size": 11.3}, "RPBE against r²SCAN": {"on_each_member's_sign": {"agree": 8, "disagree": 0}, "on_each_pair's_order": {"agree": 27, "disagree": 0, "too_close_to_tell": 1}, "mean_difference": 0.269, "mean_absolute_difference_as_percent_of_the_mean_size": 9.6, "mean_absolute_difference_in_changes_between_members_as_percent_of_their_mean_size": 10.0}}}]}